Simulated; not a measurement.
{"material": "F-43m CdTe(110) on Pa-3 SrN₂O₆(110)", "family": "junctions of semiconductors and insulators", "design": {"substrate": "SrN2O6", "film": "CdTe", "fit": 1}, "method": "One abrupt interface between two stoichiometric slabs in vacuum, at 0 K, with the film strained to the substrate. Indices are on the axes of each space group's standard setting. Each crystal was relaxed beforehand in r²SCAN+rVV10 in VASP. The learned potential PET-MAD ranked its faces and endings, and with D3 chose the arrangement, and but for magnetic metals and some other magnets set the film's thinning and inner displacements and each slab's far face, which DFT holds as they are. r²SCAN+rVV10 in our DFT code (PAW, 480 eV, dipole correction) relaxed up to 6 Å on each side of the interface, and the same atoms of each slab alone, for up to three pairs of endings. The values are those of the pair with the highest work of separation less the cost of its two cuts, which is the potential's less what the bare slabs gain in DFT. Band edges are those of the unstrained bulk crystals in HSE06, plus any spin–orbit shift from r²SCAN in VASP, lined up by the atoms' potentials in each slab's middle, and followed to the interface along any field there.", "check_against_measurements": {"summary": "The valence offsets were compared with published measurements on 103 pairs, whatever face was measured, and the conduction offsets on 40, many of them derived from measured gaps. They were 0.91 and 0.93 eV off (root mean square). Half of the valence offsets were within 0.38 eV, but 19 missed by over 1 eV, and the worst by 3.9 eV. Sorted afterwards, those with a face that is said to be made neutral by a partly filled plane, or with a warning of a field, did no better than predicting no change, and those with a gap of over 6 eV were about 1.2 eV off. The work and the dipole are unchecked. About a fifth of the library was added after this comparison: most of its magnets, ordered alloys and semimetals, every crystal of over 24 atoms, and those with Pr, Nd or a noble gas.", "properties": {"valence offset": {"bar": "missed, with a mean error in a change of 0.92 eV, against a bar of 0.35 and 1.76 for predicting no change", "least_change_taken_as_resolved": "0.95 eV"}, "conduction offset": {"bar": "missed, with a mean error in a change of 0.70 eV, against a bar of 0.35 and 1.42 for predicting no change", "least_change_taken_as_resolved": "0.95 eV"}}}, "known_limit": "Our DFT code often warns that a k-mesh, which is shifted off Γ, lacks the crystal's symmetry. For 107 bulk crystals with that warning, the HSE06 gaps were within 0.1 eV of VASP's. Its effect on the slabs is untested.", "warnings": ["Only those faces of SrN₂O₆ that have small cells were tried, so it may have one of lower energy.", "Nothing tests how far the two crystals would react in time, or whether this interface could be grown. Other faces, endings or oxygen contents can give very different values."], "substrate": {"formula": "SrN2O6", "space_group": "Pa-3", "lattice_lengths_A": [7.684, 7.684, 7.684], "face": "(110)", "cells_in_the_ending": 1, "outer_planes_before_relaxing": "O₃, NO at 0.4 Å, Sr₂N₂O₂ at 1.4 Å, O₂ at 1.6 Å", "on_the_relaxed_bare_face": "each element's outermost atom lies at a depth of 0.0 Å for O, 0.5 Å for N and 2.0 Å for Sr", "hse06_gap_eV": 5.78, "r2scan_rvv10_gap_without_spin_orbit_coupling_eV": 4.31, "spin_orbit_coupling_included": true, "bare_ionisation_energy_eV": 9.16, "bare_electron_affinity_eV": 3.38}, "film": {"formula": "CdTe", "space_group": "F-43m", "lattice_lengths_A": [6.527, 6.527, 6.527], "face": "(110)", "cells_in_the_ending": 1, "outer_planes_before_relaxing": "CdTe, CdTe at 2.3 Å", "on_the_relaxed_bare_face": "each element's outermost atom lies at a depth of 0.0 Å for Te and 0.9 Å for Cd", "note": "The lattice lengths are the unstrained crystal's, and the bare levels the strained film's.", "hse06_gap_eV": 1.29, "r2scan_rvv10_gap_without_spin_orbit_coupling_eV": 1.17, "spin_orbit_coupling_included": true, "bare_ionisation_energy_eV": 5.37, "bare_electron_affinity_eV": 4.07}, "fit": "3 cells of CdTe(110) on 1 of SrN₂O₆(110), with [1-1-2] along [001], in 83.5 Å² and 186 atoms; the film is strained by −3.9% and −3.9% in the plane and +4.1% along its normal", "values": {"valence_offset_eV": 3.77, "conduction_offset_eV": -0.72, "work_of_separation_J_per_m2": 0.3, "shortest_distance_across_A": 2.38, "interface_dipole_eV": -0.02, "alignment": "straddling (type I), with the lower conduction edge in CdTe and the higher valence edge in CdTe"}, "standard_errors": {}, "definitions": {"valence_offset_eV": "The film's valence edge less the substrate's.", "conduction_offset_eV": "The film's conduction edge less the substrate's.", "work_of_separation_J_per_m2": "The energy to part the interface into two relaxed slabs, with the film still strained.", "shortest_distance_across_A": "The shortest distance between an atom of the substrate and one of the film.", "interface_dipole_eV": "How far joining raises the film's levels against the substrate's, from where a common vacuum level puts them."}, "search": ["the learned potential PET-MAD, with D3's dispersion, relaxed 32 placings, and has a work of separation of 0.34 J/m² for this one", "SrN₂O₆ ends, before relaxing and in one cell of its face, in O₃, NO at 0.4 Å, Sr₂N₂O₂ at 1.4 Å, O₂ at 1.6 Å", "CdTe ends, before relaxing and in one cell of its face, in CdTe, CdTe at 2.3 Å"], "other_endings": [], "bonding": "shortest distance across 2.38 Å (Cd–O, the film's atom first); contacts within 1.17 times their covalent radii and 0.7 Å of both atoms' shortest: Cd–O 1.2 per nm² at 2.38 Å, Te–Sr 1.2 per nm² at 3.33 Å", "structure": {"cell_A": [[7.684, 0.0, 0.0], [0.0, 10.867, 0.0], [0.0, 0.0, 57.6]], "symbols": "O O O O N O O Sr Sr N N O O N O O O O O O O O N O O Sr Sr N N O O N O O O O O O O O N O O Sr Sr N N O O N O O O O O O O O N O O Sr Sr N N O O N O O O O O O O O N O O Sr Sr N N O O N O O O O O O O O N O O Sr Sr N N O O N O O O O O O O O N O O Sr Sr N N O O N O O O O Cd Te Cd Te Cd Te Cd Te Cd Te Cd Te Cd Te Cd Te Cd Te Cd Te Cd Te Cd Te Cd Te Cd Te Cd Te Cd Te Cd Te Cd Te Cd Te Cd Te Cd Te Cd Te Cd Te Cd Te Cd Te Cd Te Cd Te Cd Te Cd Te Cd Te", "substrate_atoms": 126, "positions_from_the_learned_potential_A": [[0.9, 1.48, 7.2], [1.01, 3.65, 7.19], [5.48, 4.46, 8.06], [2.03, 6.68, 8.04], [0.66, 2.59, 7.7], [7.68, 2.62, 8.8], [3.64, 7.66, 9.11], [0.04, 5.32, 9.1], [0.0, 0.12, 9.22], [2.54, 7.09, 9.09], [5.05, 3.92, 9.09], [4.09, 3.13, 9.08], [7.23, 8.35, 8.8], [6.41, 8.26, 9.74], [5.63, 4.15, 10.2], [1.93, 6.91, 10.2], [2.09, 9.84, 10.27], [2.19, 1.14, 10.35], [6.14, 7.16, 10.25], [5.85, 9.31, 10.18], [5.92, 1.32, 10.7], [1.72, 4.02, 10.74], [2.64, 0.02, 10.69], [3.62, 10.81, 11.44], [0.17, 5.12, 11.79], [3.85, 2.79, 11.72], [3.81, 8.13, 11.71], [6.42, 1.02, 11.81], [1.19, 4.41, 11.81], [7.46, 0.32, 11.84], [4.02, 5.53, 12.05], [5.04, 5.48, 12.78], [5.9, 1.42, 12.86], [1.7, 4.07, 12.9], [1.76, 7.09, 13.13], [1.64, 9.26, 13.11], [5.48, 4.38, 13.17], [5.61, 6.54, 13.11], [5.52, 9.51, 13.4], [2.1, 1.3, 13.44], [1.2, 8.15, 13.48], [0.17, 8.1, 14.21], [3.67, 2.42, 14.46], [0.0, 0.0, 14.51], [0.0, 5.43, 14.51], [2.65, 1.69, 14.51], [5.04, 9.18, 14.51], [4.01, 8.45, 14.56], [7.52, 2.76, 14.81], [6.49, 2.72, 15.54], [5.59, 9.56, 15.58], [2.17, 1.35, 15.62], [2.1, 4.37, 15.81], [2.17, 6.55, 15.86], [6.01, 1.6, 15.87], [5.94, 3.78, 15.92], [6.01, 6.8, 16.11], [1.74, 9.45, 16.16], [2.65, 5.43, 16.2], [3.67, 5.39, 16.93], [0.17, 10.57, 17.18], [3.84, 8.15, 17.23], [3.84, 2.72, 17.23], [6.49, 6.46, 17.23], [1.2, 9.84, 17.23], [7.52, 5.73, 17.27], [4.01, 0.05, 17.52], [5.04, 0.0, 18.25], [5.94, 6.85, 18.29], [1.68, 9.5, 18.34], [1.74, 1.65, 18.53], [1.68, 3.83, 18.58], [5.52, 9.75, 18.59], [5.59, 1.07, 18.64], [5.52, 4.08, 18.83], [2.1, 6.74, 18.88], [1.2, 2.72, 18.92], [0.17, 2.67, 19.64], [3.67, 7.85, 19.89], [0.0, 5.43, 19.94], [0.0, 0.0, 19.94], [2.65, 7.12, 19.94], [5.04, 3.74, 19.94], [4.01, 3.02, 19.99], [7.52, 8.2, 20.24], [6.49, 8.15, 20.97], [5.59, 4.13, 21.01], [2.18, 6.78, 21.05], [2.09, 9.78, 21.39], [2.23, 1.07, 21.33], [6.04, 7.04, 21.35], [5.92, 9.2, 21.32], [5.93, 1.32, 21.51], [1.77, 4.02, 21.64], [2.64, 10.84, 21.75], [3.62, 10.8, 22.54], [0.22, 5.13, 22.66], [3.86, 2.71, 22.67], [3.87, 8.15, 22.69], [6.47, 1.05, 22.59], [1.25, 4.42, 22.7], [7.49, 0.34, 22.63], [4.07, 5.51, 23.08], [5.05, 5.43, 23.84], [5.99, 1.5, 23.67], [1.74, 4.09, 23.81], [1.79, 7.07, 24.32], [1.36, 9.19, 24.21], [5.5, 4.31, 24.18], [5.61, 6.48, 24.26], [5.69, 9.42, 24.26], [1.92, 1.35, 24.28], [1.18, 8.09, 24.75], [0.39, 7.97, 25.72], [3.69, 2.06, 25.29], [7.51, 0.13, 25.31], [0.05, 5.35, 25.28], [2.67, 1.38, 25.29], [4.92, 9.48, 25.27], [3.86, 8.83, 25.25], [7.42, 2.76, 25.94], [6.52, 3.02, 26.79], [5.25, 10.18, 26.24], [2.33, 0.68, 26.29], [5.81, 2.16, 27.26], [6.4, 4.25, 27.14], [6.18, 1.19, 49.56], [6.34, 3.8, 50.41], [2.83, 0.86, 47.87], [0.16, 0.03, 47.69], [6.59, 0.91, 45.37], [6.5, 3.7, 45.37], [5.31, 4.54, 42.97], [0.1, 0.07, 42.96], [6.59, 0.91, 40.56], [6.5, 3.7, 40.56], [2.75, 0.91, 38.16], [0.1, 0.07, 38.16], [6.59, 0.91, 35.76], [6.5, 3.7, 35.76], [2.75, 0.91, 33.36], [0.1, 0.07, 33.35], [6.6, 0.9, 30.93], [6.48, 3.68, 31.0], [2.66, 1.19, 28.65], [0.16, 10.85, 28.67], [3.62, 8.44, 49.56], [3.78, 0.18, 50.41], [0.27, 8.1, 47.87], [5.28, 7.28, 47.69], [4.03, 8.16, 45.37], [3.94, 0.07, 45.37], [2.75, 0.91, 42.97], [5.22, 7.32, 42.96], [4.03, 8.16, 40.56], [3.94, 0.07, 40.56], [0.19, 8.16, 38.16], [5.22, 7.32, 38.16], [4.03, 8.16, 35.76], [3.94, 0.07, 35.76], [0.19, 8.16, 33.36], [5.22, 7.32, 33.35], [4.13, 8.19, 30.84], [3.93, 0.12, 30.93], [7.52, 8.22, 29.3], [5.09, 7.45, 28.35], [1.06, 4.81, 49.56], [1.22, 7.42, 50.41], [5.39, 4.48, 47.87], [2.72, 3.65, 47.69], [1.47, 4.54, 45.37], [1.38, 7.32, 45.37], [0.19, 8.16, 42.97], [2.66, 3.7, 42.96], [1.47, 4.54, 40.56], [1.38, 7.32, 40.56], [5.31, 4.54, 38.16], [2.66, 3.7, 38.16], [1.47, 4.54, 35.76], [1.38, 7.32, 35.76], [5.31, 4.54, 33.36], [2.66, 3.7, 33.35], [1.5, 4.37, 30.84], [1.53, 7.17, 31.15], [4.95, 4.76, 28.93], [2.41, 3.91, 28.27]], "relaxed_positions_A": [[0.9, 1.48, 7.2], [1.01, 3.65, 7.19], [5.48, 4.46, 8.06], [2.03, 6.68, 8.04], [0.66, 2.59, 7.7], [7.68, 2.62, 8.8], [3.64, 7.66, 9.11], [0.04, 5.32, 9.1], [0.0, 0.12, 9.22], [2.54, 7.09, 9.09], [5.05, 3.92, 9.09], [4.09, 3.13, 9.08], [7.23, 8.35, 8.8], [6.41, 8.26, 9.74], [5.63, 4.15, 10.2], [1.93, 6.91, 10.2], [2.09, 9.84, 10.27], [2.19, 1.14, 10.35], [6.14, 7.16, 10.25], [5.85, 9.31, 10.18], [5.92, 1.32, 10.7], [1.72, 4.02, 10.74], [2.64, 0.02, 10.69], [3.62, 10.81, 11.44], [0.17, 5.12, 11.79], [3.85, 2.79, 11.72], [3.81, 8.13, 11.71], [6.42, 1.02, 11.81], [1.19, 4.41, 11.81], [7.46, 0.32, 11.84], [4.02, 5.53, 12.05], [5.04, 5.48, 12.78], [5.9, 1.42, 12.86], [1.7, 4.07, 12.9], [1.76, 7.09, 13.13], [1.64, 9.26, 13.11], [5.48, 4.38, 13.17], [5.61, 6.54, 13.11], [5.52, 9.51, 13.4], [2.1, 1.3, 13.44], [1.2, 8.15, 13.48], [0.17, 8.1, 14.21], [3.67, 2.42, 14.46], [0.0, 0.0, 14.51], [0.0, 5.43, 14.51], [2.65, 1.69, 14.51], [5.04, 9.18, 14.51], [4.01, 8.45, 14.56], [7.52, 2.76, 14.81], [6.49, 2.72, 15.54], [5.59, 9.56, 15.58], [2.17, 1.35, 15.62], [2.1, 4.37, 15.81], [2.17, 6.55, 15.86], [6.01, 1.6, 15.87], [5.94, 3.78, 15.92], [6.01, 6.8, 16.11], [1.74, 9.45, 16.16], [2.65, 5.43, 16.2], [3.67, 5.39, 16.93], [0.17, 10.57, 17.18], [3.84, 8.15, 17.23], [3.84, 2.72, 17.23], [6.49, 6.46, 17.23], [1.2, 9.84, 17.23], [7.52, 5.73, 17.27], [4.01, 0.05, 17.52], [5.04, 0.0, 18.25], [5.94, 6.85, 18.29], [1.68, 9.5, 18.34], [1.74, 1.65, 18.53], [1.68, 3.83, 18.58], [5.52, 9.75, 18.59], [5.59, 1.07, 18.64], [5.52, 4.08, 18.83], [2.1, 6.74, 18.88], [1.2, 2.72, 18.92], [0.17, 2.67, 19.64], [3.67, 7.85, 19.89], [0.0, 5.43, 19.94], [0.0, 0.0, 19.94], [2.65, 7.12, 19.94], [5.04, 3.74, 19.94], [4.01, 3.02, 19.99], [7.52, 8.2, 20.24], [6.49, 8.15, 20.97], [5.59, 4.13, 21.01], [2.18, 6.79, 21.05], [2.11, 9.8, 21.3], [2.2, 1.1, 21.28], [6.03, 7.04, 21.33], [5.92, 9.21, 21.32], [5.91, 1.34, 21.46], [1.73, 4.04, 21.65], [2.64, 10.87, 21.68], [3.62, 10.83, 22.46], [0.2, 5.19, 22.66], [3.82, 2.74, 22.68], [3.85, 8.17, 22.7], [6.45, 1.07, 22.56], [1.23, 4.47, 22.7], [7.47, 0.35, 22.59], [4.07, 5.52, 23.04], [5.05, 5.45, 23.8], [5.94, 1.5, 23.62], [1.74, 4.18, 23.81], [1.77, 7.14, 24.23], [1.36, 9.26, 24.04], [5.52, 4.34, 24.14], [5.58, 6.51, 24.22], [5.64, 9.46, 24.21], [1.92, 1.39, 24.18], [1.16, 8.18, 24.61], [0.36, 8.1, 25.58], [3.7, 2.05, 25.22], [7.49, 0.16, 25.29], [0.05, 5.44, 25.34], [2.66, 1.38, 25.2], [4.87, 9.52, 25.23], [3.8, 8.89, 25.2], [7.55, 2.83, 25.73], [6.62, 2.94, 26.59], [5.21, 10.19, 26.21], [2.3, 0.68, 26.18], [5.98, 1.98, 26.96], [6.41, 4.12, 27.04], [6.26, 1.11, 49.47], [6.41, 3.72, 50.32], [2.9, 0.78, 47.78], [0.23, -0.05, 47.6], [6.66, 0.84, 45.28], [6.57, 3.62, 45.28], [5.38, 4.46, 42.88], [0.17, -0.0, 42.88], [6.66, 0.84, 40.47], [6.57, 3.62, 40.47], [2.82, 0.84, 38.07], [0.17, -0.0, 38.07], [6.66, 0.84, 35.67], [6.57, 3.62, 35.67], [2.82, 0.84, 33.27], [0.17, -0.0, 33.27], [6.67, 0.83, 30.87], [6.55, 3.61, 30.9], [2.68, 1.12, 28.64], [0.2, 10.75, 28.58], [3.7, 8.36, 49.47], [3.85, 0.1, 50.32], [0.34, 8.02, 47.78], [5.35, 7.2, 47.6], [4.1, 8.08, 45.28], [4.01, -0.0, 45.28], [2.82, 0.84, 42.88], [5.29, 7.24, 42.88], [4.1, 8.08, 40.47], [4.01, -0.0, 40.47], [0.26, 8.08, 38.07], [5.29, 7.24, 38.07], [4.1, 8.08, 35.67], [4.01, -0.0, 35.67], [0.26, 8.08, 33.27], [5.29, 7.24, 33.27], [4.26, 8.09, 30.73], [4.01, 0.01, 30.84], [7.62, 8.1, 29.19], [5.21, 7.32, 28.19], [1.13, 4.73, 49.47], [1.29, 7.34, 50.32], [5.46, 4.4, 47.78], [2.79, 3.58, 47.6], [1.54, 4.46, 45.28], [1.45, 7.24, 45.28], [0.26, 8.08, 42.88], [2.73, 3.62, 42.88], [1.54, 4.46, 40.47], [1.45, 7.24, 40.47], [5.38, 4.46, 38.07], [2.73, 3.62, 38.07], [1.54, 4.46, 35.67], [1.45, 7.24, 35.67], [5.38, 4.46, 33.27], [2.73, 3.62, 33.27], [1.58, 4.31, 30.77], [1.64, 7.1, 31.05], [4.97, 4.65, 28.87], [2.44, 3.83, 28.15]], "largest_force_eV_per_A": 0.166}, "run_times": ["structure search with the learned potential PET-MAD and D3 (186 atoms): 1,534 s on 16 vCPUs (AMD EPYC).", "r²SCAN+rVV10 potentials and edges of a bulk crystal in our DFT code, 2 runs (2 to 36 atoms): 4 to 6 s each on 16 vCPUs (AMD EPYC).", "HSE06 band edges of a bulk crystal in our DFT code (36 atoms): 16 s on 60 vCPUs (AMD EPYC).", "HSE06 band edges of a bulk crystal in our DFT code (2 atoms): 9 s on 16 vCPUs (AMD EPYC).", "r²SCAN+rVV10 relaxation of a slab in our DFT code, 3 runs (60 to 186 atoms): 25 to 1,731 s each on 16 vCPUs (AMD EPYC, Intel Xeon).", "r²SCAN+rVV10 single point of a slab in our DFT code, 3 runs (60 to 186 atoms): 42 to 361 s each on 16 vCPUs (AMD EPYC, Intel Xeon)."]}